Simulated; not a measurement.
{"formula": "Li10N3At", "space_group": "P-6m2", "property": "band gap", "method": {"name": "HSE06, without phonons or spin–orbit coupling, but for the values that name the coupling", "program": "dft", "known_error": "In our tests on 150 semiconductors to which it gave 1 to 4 eV, HSE06 missed the measured gap by 0.3 eV on average, and was up to about 1 eV too narrow in ionic ones."}, "notes": ["The change that spin–orbit coupling makes to the gap is from HSE06 made self-consistent with it.", "The remaining notes are on the crystal's structure and ground state.", "Nearly all the compounds of At from which the hull is built are copies of like elements' compounds, so a missing competing phase is likelier than usual.", "Spin–orbit coupling, left out unless a result names it, is strong in At. In our r²SCAN tests it raised four astatides' formation energies by 0.2 eV per At atom, lowered KAtF₄'s by as much, and narrowed the astatides' gaps by up to 0.9 eV."], "structure": {"cell": {"a": 7.462, "c": 3.944}, "sites": [["Li", "1a", 0, 0, 0], ["Li", "3j", 0.1595, 0.8405, 0], ["Li", "3j", 0.554, 0.446, 0], ["Li", "3k", 0.8412, 0.1588, 0.5], ["N", "3j", 0.8424, 0.1576, 0], ["At", "1d", "1/3", "2/3", 0.5]], "relaxed_in": "r²SCAN", "starting_structure": "a guess, made by putting other elements into another crystal's structure, with its cell estimated from like compounds, by learned potentials and a fit to DFT's volumes"}, "values": {"band_gap_eV": 2.38, "gap_type": "indirect", "valence_top_at": "H", "conduction_bottom_at": "Γ", "least_direct_gap_eV": 2.61, "least_direct_gap_at": "Γ", "band_gap_with_spin_orbit_eV": 2.36, "least_direct_gap_with_spin_orbit_eV": 2.42}, "ground_state": {"method": "r²SCAN", "program": "dft", "energy_above_hull_meV_per_atom": 0, "band_gap_eV": 1.89, "band_gap_with_spin_orbit_eV": 1.87, "magnetic_order": "none"}, "run_times": {"this_property": ["HSE06 single point with band energies, 2 runs (14 atoms, bands at 2 k-points): 24 s (54 k-points) and 56 s (45 k-points) on 16 vCPUs (AMD EPYC).", "HSE06+SOC single point with band energies (14 atoms, 45 k-points, bands at 2 k-points): 84 s on 16 vCPUs (AMD EPYC).", "Together these used 44 vCPU-minutes."]}}